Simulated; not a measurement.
{"formula": "CsTlSnS3", "space_group": "P-1", "property": "Bader charges", "method": {"name": "r²SCAN+rVV10, with Bader's analysis of the density", "program": "our DFT code", "known_error": "In our tests on over 100 crystals, our DFT code's and VASP's mean charges of an element differed by 0.01 e in the median, and by about 0.3 e at most, in perchlorates, where our DFT code's match a calculation with all the electrons."}, "notes": ["Sites are numbered by element in the order of the structure's list, and are given only where an element's atoms differ by 0.05 e or more.", "A Bader charge is not an oxidation state: in a salt it's usually smaller, and in an alloy it also counts how the atoms share the space.", "Our own script averages the atoms' charges, and gives any maximum of the density on a bond between two like atoms of a non-metal or metalloid to those atoms.", "The values leave out spin–orbit coupling.", "The remaining notes are on the crystal's structure and ground state.", "The gap in r²SCAN+rVV10 is typically 20 to 30% too narrow, by our tests."], "values": {"mean_charges_e": {"Cs": 0.83, "Tl": 0.6, "Sn": 1.54, "S": -0.99}, "charges_of_unlike_sites_e": {"S1": -0.99, "S2": -0.97, "S3": -1.02}, "mean_basin_volumes_Å3": {"Cs": 38.3, "Tl": 33.0, "Sn": 18.4, "S": 34.4}}, "structure": {"cell": {"a": 7.035, "b": 7.435, "c": 8.817, "alpha": 75.19, "beta": 67.4, "gamma": 65.79}, "sites": [["Cs", "2i", 0.2159, 0.4302, 0.1722], ["Tl", "2i", 0.4173, 0.8024, 0.3853], ["Sn", "2i", 0.128, 0.9511, 0.8018], ["S", "2i", 0.164, 0.1911, 0.5716], ["S", "2i", 0.2547, 0.9821, 0.0163], ["S", "2i", 0.3001, 0.6206, 0.7388]], "relaxed_in": "r²SCAN+rVV10", "starting_structure": "a guess, made by putting other elements into another crystal's structure, and relaxing or resizing it with learned potentials"}, "ground_state": {"method": "r²SCAN+rVV10", "program": "our DFT code", "energy_above_hull_meV_per_atom": 9, "magnetic_order": "none"}, "run_times": {"this_property": ["Our DFT code, r²SCAN+rVV10 single point with Bader charges (12 atoms, 120 k-points): 20 s on 16 vCPUs (Intel Xeon)."]}}